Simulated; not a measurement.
{"formula": "Ba3NiZn3", "space_group": "C2/m", "property": "plasma frequency and Fermi velocity", "method": {"name": "r²SCAN", "program": "The DFT code and BoltzTraP2 26.3.1", "known_error": "In our tests on 28 metals, its plasma frequencies missed the measured ones by 13% in the median and were mostly too high, most of all in the magnets Fe and FeSn, at 1.7 and 2.6 times the measured."}, "notes": ["BoltzTraP2 interpolated the bands from 1101 irreducible k-points. The sums over the Fermi surface are at 300 K, without spin–orbit coupling. The plasma frequency is Drude's, unscreened. All electrons are taken to have one mean free path λ, which isn't calculated. Correlations that make electrons heavier are left out."], "structure": {"cell": {"a": 12.285, "b": 4.354, "c": 16.489, "beta": 107.88}, "sites": [["Ba", "4i", 0.0188, 0, 0.3952], ["Ba", "4i", 0.1013, 0, 0.9191], ["Ba", "4i", 0.2509, 0, 0.2467], ["Ni", "4i", 0.2846, 0, 0.6106], ["Zn", "4i", 0.2949, 0, 0.4622], ["Zn", "4i", 0.3974, 0, 0.9147], ["Zn", "4i", 0.4431, 0, 0.7519]], "relaxed_in": "r²SCAN", "starting_structure": "a guess, made by putting other elements into a known structure and scaling its cell"}, "values": {"plasma_frequency_eV": 2.31, "rms_fermi_velocity_1e5_m_per_s": 3.13, "resistivity_times_mean_free_path_1e-16_ohm_m2": 30.9, "lowest_plasma_frequency_eV": 2.11, "highest_plasma_frequency_eV": 2.57, "resistivity_times_mean_free_path_along_best_axis_1e-16_ohm_m2": 25.2, "resistivity_times_mean_free_path_along_worst_axis_1e-16_ohm_m2": 35.4}, "ground_state": {"method": "r²SCAN", "program": "dft", "energy_above_hull_meV_per_atom": 67, "magnetic_order": "none"}, "notes_on_the_results": {"notes": ["The plasma frequency is 2.57 eV along b, 2.21 at 4° from c and 2.11 at 4° from the normal to the bc plane, with a root mean square of 2.31. On their own k-mesh, these sums have 0.62 states per eV and atom at the Fermi level.", "The resistivity times λ is 25.2 × 10⁻¹⁶ Ω m² along b, 34.4 at 9° from the normal to the ab plane and 35.4 at 9° from a, with a harmonic mean of 30.9."]}, "run_times": {"this_property": ["r²SCAN single point with band energies, 7 runs (14 atoms, 120 k-points): from 18 s (bands at 62 k-points) to 73 s (bands at 1,101 k-points) on 16 vCPUs, summing to 4.7 min.", "BoltzTraP2, band interpolation and Boltzmann transport, 4 runs (14 atoms): from 3 s (9 bands, 62 irreducible k-points) to 8 s (11 bands, 1,101 irreducible k-points) on 4 vCPUs (AMD EPYC), summing to 17 s.", "Together these used 76 vCPU-minutes."]}}